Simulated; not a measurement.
{"material": "amorphous Sr₄₄Si₃₇Al₁₉ oxide", "family": "silicate, aluminate and oxynitride glasses", "design": {"Al": 19, "Mg": 0, "Sr": 44, "La": 0, "Y": 0, "Sc": 0, "Ta": 0, "Ti": 0, "nitrogen": 0}, "nominal_atomic_percent": {"Sr": 17.85, "Si": 15.01, "Al": 7.71, "O": 59.43}, "method": "One small cell of this glass, which a learned potential quenched from the melt. r²SCAN in the DFT code relaxed the atoms without spin, in a cell whose volume the potential had set, and HSE06 was run on the result. A gap lies between a cell's highest filled and lowest empty levels at Γ, so tail and defect states count. The formation energy is from the elements' crystals and O₂ and N₂ molecules, with no correction. The quench is many orders of magnitude faster than any real melt's, and the glass has no hydrogen or pores, so a deposited film may be denser or lighter. This composition may crystallise or unmix when it is really melted.", "check_against_measurements": "None of these values has been checked against measurements.", "atoms_in_the_cell": {"Al": 6, "O": 48, "Si": 12, "Sr": 15}, "shows_crystalline_order": false, "formation_energy_ev_per_atom": -3.18, "r2scan_gap_ev": 4.195, "hse06_gap_ev": 5.221, "relaxation": {"converged": true, "steps": 7, "energy_change_ev": -0.096, "largest_force_left_ev_per_angstrom": 0.029}, "structure_from_the_learned_potential": {"cubic_cell_side_angstrom": 10.684, "positions_angstrom": {"Al": [[6.125, 2.043, 10.052], [9.155, 8.036, 9.994], [7.392, 6.673, 7.696], [7.245, 1.81, 7.013], [5.244, 3.889, 7.828], [7.602, 5.487, 2.329]], "O": [[6.966, 4.03, 3.176], [6.318, 5.255, 8.071], [3.543, 4.263, 7.357], [6.734, 8.656, 4.024], [5.822, 7.765, 7.388], [1.201, 5.671, 7.889], [6.005, 2.975, 6.489], [10.378, 0.373, 8.589], [3.343, 0.44, 0.329], [10.112, 3.862, 4.763], [9.064, 5.511, 7.692], [0.297, 1.354, 5.132], [3.422, 6.836, 7.338], [10.07, 1.329, 0.384], [1.216, 8.422, 5.93], [2.924, 2.054, 5.365], [7.602, 1.435, 2.784], [8.816, 9.73, 10.322], [5.163, 6.199, 5.296], [6.996, 0.192, 6.491], [0.828, 5.482, 1.615], [4.902, 9.644, 1.936], [10.359, 5.136, 9.918], [2.364, 10.354, 4.531], [5.993, 0.366, 10.633], [5.051, 2.199, 3.12], [10.382, 7.575, 8.787], [4.799, 2.828, 9.192], [8.248, 6.383, 3.734], [2.268, 7.442, 2.592], [2.826, 6.598, 0.08], [7.676, 7.547, 9.206], [6.46, 6.471, 1.51], [1.715, 1.636, 2.908], [2.194, 5.419, 5.389], [9.366, 8.725, 4.245], [3.996, 8.588, 5.485], [3.382, 5.044, 2.221], [8.069, 7.332, 6.128], [4.603, 8.963, 9.991], [9.022, 4.717, 1.512], [0.68, 9.623, 10.667], [2.757, 10.158, 7.218], [0.556, 3.018, 7.215], [6.284, 2.913, 0.881], [9.562, 7.171, 0.774], [7.338, 1.906, 8.788], [8.83, 2.381, 6.465]], "Si": [[2.518, 5.485, 6.942], [8.039, 7.833, 4.548], [10.229, 10.66, 10.165], [10.359, 2.751, 5.91], [1.861, 1.274, 4.477], [10.4, 5.973, 8.462], [4.687, 7.308, 6.352], [6.497, 2.596, 2.483], [4.655, 10.171, 0.402], [2.379, 6.161, 1.566], [10.117, 5.664, 0.782], [2.52, 9.335, 5.869]], "Sr": [[9.877, 9.842, 6.409], [3.452, 2.702, 1.316], [4.102, 4.042, 4.586], [7.634, 9.815, 1.937], [6.606, 9.732, 8.596], [1.975, 9.847, 1.967], [4.817, 7.363, 3.069], [2.184, 8.463, 9.087], [7.803, 4.645, 5.522], [5.441, 0.122, 4.605], [0.471, 6.639, 4.259], [5.299, 6.587, 10.113], [9.613, 2.783, 9.034], [9.933, 2.511, 2.564], [2.612, 1.854, 7.809]]}}, "structure_relaxed_by_dft": {"cubic_cell_side_angstrom": 10.684, "positions_angstrom": {"Al": [[6.131, 2.062, 10.056], [9.159, 8.04, 9.977], [7.378, 6.698, 7.675], [7.24, 1.808, 7.013], [5.249, 3.909, 7.819], [7.589, 5.471, 2.297]], "O": [[7.008, 4.003, 3.176], [6.318, 5.277, 8.064], [3.548, 4.271, 7.339], [6.789, 8.653, 3.977], [5.835, 7.809, 7.359], [1.214, 5.691, 7.884], [6.018, 2.992, 6.492], [10.378, 0.383, 8.592], [3.338, 0.45, 0.424], [10.119, 3.822, 4.756], [9.081, 5.523, 7.664], [0.296, 1.322, 5.186], [3.446, 6.841, 7.345], [10.082, 1.334, 0.384], [1.231, 8.435, 5.974], [2.898, 2.057, 5.365], [7.587, 1.407, 2.769], [8.83, 9.735, 10.321], [5.174, 6.195, 5.291], [7.003, 0.191, 6.482], [0.805, 5.454, 1.614], [4.945, 9.654, 1.968], [10.369, 5.146, 9.903], [2.336, 10.342, 4.533], [5.967, 0.388, 10.645], [5.058, 2.196, 3.129], [10.393, 7.584, 8.784], [4.802, 2.855, 9.204], [8.256, 6.368, 3.697], [2.236, 7.434, 2.591], [2.825, 6.571, 0.106], [7.673, 7.571, 9.185], [6.411, 6.418, 1.496], [1.661, 1.623, 2.928], [2.196, 5.437, 5.4], [9.414, 8.681, 4.264], [3.987, 8.57, 5.463], [3.343, 5.023, 2.259], [8.054, 7.309, 6.088], [4.579, 8.968, 10.052], [9.004, 4.711, 1.458], [0.71, 9.646, 10.659], [2.817, 10.179, 7.22], [0.562, 3.019, 7.223], [6.273, 2.923, 0.892], [9.57, 7.183, 0.761], [7.335, 1.889, 8.792], [8.837, 2.379, 6.486]], "Si": [[2.532, 5.501, 6.944], [8.071, 7.811, 4.515], [10.246, 10.668, 10.162], [10.358, 2.74, 5.926], [1.84, 1.26, 4.491], [10.409, 5.986, 8.446], [4.698, 7.308, 6.346], [6.5, 2.585, 2.487], [4.646, 10.186, 0.446], [2.362, 6.143, 1.587], [10.112, 5.67, 0.763], [2.54, 9.341, 5.881]], "Sr": [[9.872, 9.87, 6.391], [3.462, 2.704, 1.335], [4.075, 4.047, 4.596], [7.578, 9.809, 1.871], [6.578, 9.756, 8.607], [1.932, 9.843, 1.99], [4.822, 7.364, 3.071], [2.192, 8.436, 9.102], [7.827, 4.643, 5.502], [5.481, 0.078, 4.575], [0.477, 6.669, 4.296], [5.279, 6.568, 10.1], [9.596, 2.78, 9.029], [9.898, 2.538, 2.558], [2.606, 1.855, 7.792]]}}, "run_times": ["a learned potential's quench at 7 K/ps in LAMMPS, 4 melts to a run, 4 runs (397 to 402 atoms): 3,355 to 4,379 s each on 4 vCPUs (AMD EPYC).", "a learned potential's quench of 6 small cells in LAMMPS (79 atoms): 188 s on 4 vCPUs (AMD EPYC).", "r²SCAN relaxation, 6 runs (79 to 81 atoms): 35 to 93 s each on 16 vCPUs (AMD EPYC, Intel Xeon).", "r²SCAN single point, 6 runs (79 to 81 atoms): 9 to 18 s each on 16 vCPUs (AMD EPYC, Intel Xeon).", "HSE06 single point, 6 runs (79 to 81 atoms): 14 to 34 s each on 16 vCPUs (AMD EPYC, Intel Xeon)."]}